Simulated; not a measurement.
{"formula": "FrHgPuSe3", "space_group": "Cmcm", "property": "effective masses", "method": {"name": "r²SCAN+rVV10 without spin–orbit coupling or phonons, as the bare bands' conductivity masses, averaged over each edge's carriers at 300 K", "program": "The DFT code and BoltzTraP2 26.3.1", "known_error": "We have no test on magnets or on bands as narrow as its electrons', whose masses depend strongly on the functional, and whose real carriers often hop as small polarons."}, "notes": ["A carrier's mass is the harmonic mean over directions.", "The distance to the next band is the least at one k-point, among the states within 0.1 eV of the edge.", "A density-of-states mass is that of one band with both spins which would hold as many carriers.", "The moments are held in their order, which a real crystal may have lost at 300 K. Another order, even of nearly the same energy, can halve or double a heavy mass.", "Values are capped at 50 mₑ. A heavier mass is only rough, and the interpolation's noise can make it far too light.", "In reality an actinide's 5f bands are much changed by spin–orbit coupling and by correlation, which are left out, so the figures for any edge that is made of them are only a rough guide.", "Coordinates of k are in the reciprocal axes of the conventional cell.", "The remaining notes are on the crystal's structure and ground state.", "Nearly all the compounds of Fr from which the hull is built are copies of like elements' compounds, so a missing competing phase is likelier than usual.", "A partly filled 5f shell has several states in r²SCAN, and a calculation can end in one that is up to 0.1 eV per atom above the lowest, with another gap and another ranking of the magnetic orders.", "r²SCAN puts the filled 5f levels of plutonium too high and the empty ones too low, so the real gap may be much wider than r²SCAN's.", "r²SCAN+rVV10 can choose the wrong magnetic order, or give one to a crystal that really has none."], "caution": "Some of these results are doubtful; see the notes after them.", "values": {"electron_mass_mₑ": 4.9, "electron_masses_by_direction_mₑ": {"along c": 2.2, "along a": 7.0, "along b": "over 50"}, "electron_density_of_states_mass_mₑ": 4.8, "effective_density_of_conduction_states_at_300_K_per_cm3": 2.7e+20, "conduction_bottom_at": "near k = (0.45, 0, 0)", "distance_to_the_next_conduction_band_of_its_spin_eV": 0.03, "distance_to_the_conduction_bottom_of_the_other_spin_eV": 0.15, "hole_mass_mₑ": 1.2, "hole_masses_by_direction_mₑ": {"along c": 0.54, "along a": 2.2, "along b": 11}, "hole_density_of_states_mass_mₑ": 1.0, "effective_density_of_valence_states_at_300_K_per_cm3": 2.6e+19, "valence_top_at": "Γ", "distance_to_the_next_valence_band_of_its_spin_eV": 0.05, "distance_to_the_valence_top_of_the_other_spin_eV": 1.17}, "structure": {"cell": {"a": 4.324, "b": 16.094, "c": 11.197}, "sites": [["Fr", "4c", 0, 0.257, 0.25], ["Hg", "4c", 0, 0.5473, 0.25], ["Pu", "4a", 0, 0, 0], ["Se", "4c", 0, 0.9406, 0.25], ["Se", "8f", 0, 0.3787, 0.5436]], "relaxed_in": "r²SCAN+rVV10", "starting_structure": "a guess, made by putting other elements into another crystal's structure, with its cell estimated from like compounds, by learned potentials and a fit to DFT's volumes"}, "ground_state": {"method": "r²SCAN+rVV10", "program": "dft", "energy_above_hull_meV_per_atom": 0, "magnetic_order": "ferromagnetic", "kind_of_order_is_decided_in_this_method": false}, "notes_on_the_results": {"notes": ["Electrons, whose edge lies at a point near k = (0.45, 0, 0): 2.16 mₑ along c, 7.02 along a and 130 along b, with a harmonic mean of 4.88. Their density-of-states mass, that of one band with both spins which would hold as many carriers as all their valleys do, is 4.84 mₑ. At the edge's own wavevector, the next band of its spin lies 0.16 eV higher. Among the states within 0.1 eV of the edge, that vertical distance falls to about 0.03 eV. The other spin's edge lies about 0.15 eV higher.", "HSE06 puts the conduction bottom at Γ, so the electrons' masses may differ from these.", "The gap of these bands, 0.61 eV, is well under HSE06's, 1.73, so their edges may be other states than the real ones, or have other shapes.", "The remaining notes are on the crystal's structure and ground state.", "The ground state's moments on plutonium are the spins alone, without the orbital moments that spin–orbit coupling brings. The real moments on plutonium, and their order, may be quite different, or they may vanish.", "The magnetic order is undecided, since the lowest states are too close to rank with confidence."]}, "run_times": {"this_property": ["r²SCAN+rVV10 single point with band energies, 7 runs (12 atoms, 120 k-points, spin-polarised): from 53 s (bands at 1 k-point) to 5.6 min (bands at 252 k-points) on 16 vCPUs, summing to 24 min.", "BoltzTraP2, band interpolation and Boltzmann transport (12 atoms, 11 bands, 712 irreducible k-points): 17 s on 4 vCPUs (Intel Xeon).", "Together these used 6.5 vCPU-hours."]}}